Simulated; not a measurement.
{"property": "segregation of a dopant, solute or vacancy to a planar fault", "host": "ZrN", "host_structure": "rock-salt", "fault": "coherent twin boundary through the cations on (1 1 1)", "guest": "Si on a site of Zr", "series": ["Guests on sites of Zr at the coherent twin boundary through the cations on (1 1 1) in rock-salt ZrN"], "definition": "A segregation energy is that of the cell with the guest at a site, less that with it at the reference, 8.0 Å from the fault's middle. A negative one means that the fault binds the guest. The crystal is mirrored across the boundary.", "method": "r²SCAN, with plane waves and PAW, in a fixed periodic cell of 252 sites, in which the faults lie 19 Å apart and the guest 9.7 Å from its images. The learned potential PET-MAD, which knows no charge, relaxed 12 starts, with the guest or its neighbours pushed off each site. r²SCAN relaxed every atom, from each ideal site and from a form off it, keeping each start's symmetry. The plane waves faded out smoothly about a cutoff of 510 eV, with Gaussian smearing of 0.2 eV, and energies are taken to zero width. It was relaxed on 3×3×1 k-points, and its energy is on 8×8×2. The DFT code's search for lower electronic states ran on each final structure, on the coarser mesh, and included magnetic ones. PBEsol and RPBE repeated the main sites as single points on r²SCAN's structures, at 480 and 480 eV. The structures were scaled by 0.993 for PBEsol and 1.007 for RPBE, which brings the pure host to that functional's own volume. There is no spin–orbit coupling, and no vibration or temperature. Neighbours are listed out to 2.80 Å, or to 1.22 times the nearest one's distance if that is more. The guest was also pushed 0.3 Å and relaxed again, at the twin's own site along the normal and both ways in the plane, and at the farthest site along the normal.", "known_errors": "These segregation energies haven't been checked against measurements. Wider or longer cells, or denser k-meshes, moved the energies of ten substitutional solutes in nonmagnetic elemental metals by 0.005 eV (5%) on average, and at most by 0.02. Larger cells weren't tried in compounds. A search with three times the starts and no symmetry changed one of 13 cases drawn at random, none of them an interstitial, by over 0.01 eV. That was Ni in TiN, by 0.06, which can leave its site in several directions. A metal's expansion is an estimate, corrected by the finer mesh's stress and a guessed stiffness, and can differ by 0.05 Å from its relaxed structure's.", "doubts": ["Some of these results are doubtful; see the notes after them."], "segregation_energy_on_the_site_nearest_the_fault's_middle_eV": {"r2SCAN": 0.487, "PBEsol": 0.746, "RPBE": 0.393}, "agreement": "The methods agree on the sign. They span 0.353, or 65% of their mean size.", "lowest_site_near_the_fault": {"height_ang": -2.68, "segregation_energy_eV": {"r2SCAN": -0.18, "PBEsol": -0.152, "RPBE": -0.15}}, "sites": [{"height_ang": 0.0, "segregation_energy_eV": {"r2SCAN": 0.487, "PBEsol": 0.746, "RPBE": 0.393}, "r2SCAN": {"without_the_guest": {"neighbours_ang": "6 N at 2.339", "bader_charge_e": 1.74}, "neighbours_ang": "2 N at 1.880, 2 Zr at 2.731", "move_off_the_site_ang": 0.74, "bader_charge_e": 0.87, "segregation_on_the_coarser_mesh_eV": 0.458}}, {"height_ang": -2.68, "segregation_energy_eV": {"r2SCAN": -0.18, "PBEsol": -0.152, "RPBE": -0.15}, "r2SCAN": {"without_the_guest": {"neighbours_ang": "3 N at 2.266, 3 N at 2.285", "bader_charge_e": 2.06}, "neighbours_ang": "2 N at 1.827, 1 N at 1.868, 1 N at 1.878, 2 N at 2.632", "move_off_the_site_ang": 0.38, "bader_charge_e": 2.88, "segregation_on_the_coarser_mesh_eV": -0.193}}, {"height_ang": -5.34, "segregation_energy_eV": {"r2SCAN": 0.037}, "r2SCAN": {"without_the_guest": {"neighbours_ang": "3 N at 2.289, 3 N at 2.311", "bader_charge_e": 1.95}, "neighbours_ang": "3 N at 1.840, 3 N at 2.465", "move_off_the_site_ang": 0.29, "bader_charge_e": 2.48, "segregation_on_the_coarser_mesh_eV": 0.022}}, {"height_ang": -7.97, "role": "the reference", "stands_at_eV": 0.0, "r2SCAN": {"without_the_guest": {"neighbours_ang": "3 N at 2.286, 3 N at 2.297", "bader_charge_e": 1.98}, "neighbours_ang": "2 N at 1.839, 1 N at 1.865, 1 N at 1.882, 2 N at 2.621", "move_off_the_site_ang": 0.39, "bader_charge_e": 2.85}}], "change_in_the_fault's_energy_for_each_percent_of_those_sites_mJ_per_m2": {"about": "It's an estimate for dilute guests spread at random, with no segregation. One part sums the energies on the 3 atomic planes of Zr nearest the fault, and is uncertain by about 2.0, from the reference alone. The other is from the fault's own stress, as each per cent changes the lattice by −0.05%, taken as alike along all axes.", "r2SCAN": -0.4, "its_parts": {"from_the_sites": 2.2, "from_the_lattice": -2.6}}, "relaxation_volume_at_the_reference_from_the_cell's_pressure_r2SCAN_ang3": -3.6, "clean_fault_r2SCAN": {"energy_mJ_per_m2": 43.8, "expansion_along_the_normal_ang": 0.08, "volume_for_each_site_ang3": 12.1}, "perfect_crystal_r2SCAN": {"space_group": "Fm-3m (225)", "unstrained_cell_to_which_the_indices_refer": {"a_ang": 4.586, "b_ang": 4.586, "c_ang": 4.586, "alpha": 90.0, "beta": 90.0, "gamma": 90.0}, "bulk_modulus_at_fixed_shape_and_sites_GPa": 262}, "structures_r2SCAN": {"about": "The atoms are those nearest the guest, in Å from it, with z along the fault's normal.", "cell_ang": [[9.729, 0.0, 0.0], [-4.864, 8.425, 0.0], [0.0, 0.0, 37.212]], "at_a_height_of_0.0_ang": ["Si 0.000 0.000 0.000", "N -1.095 -0.632 -1.391", "N -1.095 -0.632 1.391", "Zr -1.026 -2.531 0.000", "Zr -2.705 0.378 0.000", "N 0.668 2.362 -1.482", "N 0.668 2.362 1.482", "N 2.379 -0.603 -1.482", "N 2.379 -0.603 1.482", "Zr 0.666 -1.496 -2.666", "Zr 0.666 -1.496 2.666", "Zr -0.963 1.324 -2.666", "Zr -0.963 1.324 2.666", "Zr 2.228 -2.382 0.000", "Zr -0.949 3.120 0.000", "Zr 2.220 1.282 -2.625", "Zr 2.220 1.282 2.625", "N 0.632 -3.382 -1.399", "N 0.632 -3.382 1.399", "N -2.613 2.238 -1.399", "N -2.613 2.238 1.399", "Zr 2.209 3.183 0.000", "Zr 3.861 0.322 0.000", "N 0.638 0.368 -3.986", "N 0.638 0.368 3.986", "Zr -2.630 -1.518 -2.698", "Zr -2.630 -1.518 2.698"], "at_the_reference": ["Si 0.000 0.000 0.000", "N -1.460 -0.655 -0.906", "N 1.460 -0.655 -0.906", "N 0.000 -1.277 1.359", "N 0.000 1.721 -0.761", "N 1.653 1.164 1.669", "N -1.653 1.164 1.669", "Zr 0.000 -1.709 -2.391", "Zr 1.624 1.158 -2.342", "Zr -1.624 1.158 -2.342", "Zr -1.624 -2.622 0.349", "Zr 1.624 -2.622 0.349", "Zr 3.250 0.225 0.359", "Zr -3.250 0.225 0.359", "Zr -1.591 -0.714 2.935", "Zr 1.591 -0.714 2.935", "Zr 1.620 3.003 0.341", "Zr -1.620 3.003 0.341", "Zr 0.000 2.054 2.924", "N 0.000 0.200 -3.632", "N 0.000 -3.527 -1.007", "N 3.238 2.066 -0.988", "N -3.238 2.066 -0.988", "N 3.244 -1.649 1.630", "N -3.244 -1.649 1.630"]}, "notes_on_the_results": {"doubts": ["The two farthest sites differ by 0.037 eV, or 8% of the largest energy near the fault, so the reference is that uncertain.", "The guest lies 0.39 Å off its site at the reference, and not every direction was tried at each site. "]}, "run_times": ["r²SCAN relaxation of the perfect crystal, in the DFT code (2 atoms): 22 s on 8 vCPUs (AMD EPYC).", "a search of a boundary's structures on the learned potential PET-MAD (28 atoms): 44 s on 16 vCPUs (Intel Xeon).", "r²SCAN relaxation of a fault, with single points of it and of the perfect crystal, in the DFT code (28 atoms): 509 s on 16 vCPUs (AMD EPYC).", "a search of a guest's sites and forms on the learned potential PET-MAD (252 atoms): 122 s on 16 vCPUs (AMD EPYC).", "r²SCAN runs of the wide cell without a guest, in the DFT code, 2 runs (252 atoms): 348 to 936 s each on 16 vCPUs (AMD EPYC, Intel Xeon).", "r²SCAN relaxation and single point of a guest at one site, in the DFT code, 12 runs (252 atoms): 999 to 5,627 s each on 32 vCPUs (AMD EPYC, Intel Xeon).", "PBEsol search for the perfect crystal's volume, in the DFT code (2 atoms): 23 s on 8 vCPUs (Intel Xeon).", "PBEsol single points on r²SCAN's structures, in the DFT code, 3 runs (252 atoms): 40 to 46 s each on one H100.", "RPBE search for the perfect crystal's volume, in the DFT code (2 atoms): 23 s on 8 vCPUs (Intel Xeon).", "RPBE single points on r²SCAN's structures, in the DFT code, 3 runs (252 atoms): 41 to 48 s each on one H100."]}